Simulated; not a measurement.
{"formula": "LiBi2RuO6", "space_group": "P2_1/c", "property": "orbital make-up of the electronic states", "method": {"name": "r²SCAN, with Löwdin's projections of the states", "program": "our DFT code", "known_error": "In our tests on 61 crystals, our DFT code and VASP agreed within 0.05 eV on a centre and 1 point on a share nine times in ten, but another choice of orbitals often changes a share by 10 to 60% of itself, and typically moves a centre by 0.1 eV, or by 0.3 for an early metal's d and 0.7 for a metal's p."}, "notes": ["Our DFT code projects the states on free atoms' orbitals, made orthogonal by Löwdin's method, and our own script averages over energy, so counts and shares are approximate.", "A shell's centre is the mean energy of the middle 80% of its filled states, over all its element's atoms, and its marks are the means around their 10% and 90% points. Its count includes its share of the bonds, so a formally empty shell has one too.", "What a shell has below the lowest energy that is counted, as in the 2s bands of N, O and F, is left out, so its count can be short.", "Energies are from the valence-band top, and states are counted down to −12 eV, or −17 for Bi 6s. A shell may have gaps between its marks, so its centre is a mean and needn't be a level. Weight in a distant band can pull a mark far out, and the centre too.", "The shares of the highest filled and the lowest empty state are means over any states that are degenerate with them. Those within 0.3 eV can differ, since a flatter band nearby can outweigh that state.", "The rest of the states lies in shells that aren't named, such as most elements' outer s, or in no orbital, as between the atoms. Most metals' empty p shells aren't projected on, so their neighbours' counts and shares take in part of that weight.", "These states are calculated without spin–orbit coupling, which would split Bi 6p.", "The remaining notes are on the crystal's structure and ground state.", "With spin–orbit coupling a gap in r²SCAN is usually too narrow, so it needn't be nearer the real one than the gap without.", "The magnetic orders were compared without spin–orbit coupling, which is strong on Ru, and can change which is lowest.", "r²SCAN can choose the wrong magnetic order, or give one to a crystal that really has none."], "caution": "The crystal's structure or ground state is in some doubt; see the notes after the results.", "values": {"filled_shells": {"Bi 6s": {"electrons_per_atom": 1.8, "centre_eV": -8.92, "lower_mark_eV": -10.8, "upper_mark_eV": -1.6}, "Bi 6p": {"electrons_per_atom": 1.3, "centre_eV": -4.53, "lower_mark_eV": -6.5, "upper_mark_eV": -1.8}, "Ru 4d": {"electrons_per_atom": 5.6, "centre_eV": -4.39, "lower_mark_eV": -6.6, "upper_mark_eV": -0.7}, "O 2p": {"electrons_per_atom": 4.9, "centre_eV": -3.49, "lower_mark_eV": -6.3, "upper_mark_eV": -1.4}}, "shares_within_0.3_eV_of_the_valence_band_top_percent": {"O 2p": 62, "Ru 4d": 23, "Bi 6s": 9, "Bi 6p": 3, "the rest": 2}, "shares_within_0.3_eV_of_the_conduction_band_bottom_percent": {"Ru 4d": 61, "O 2p": 28, "Bi 6p": 8, "Bi 6s": 1, "the rest": 2}, "shares_of_the_highest_filled_state_percent": {"O 2p": 68, "Ru 4d": 17, "Bi 6s": 12, "Bi 6p": 1, "the rest": 2}, "shares_of_the_lowest_empty_state_percent": {"Ru 4d": 68, "O 2p": 22, "Bi 6p": 8, "the rest": 2}}, "structure": {"cell": {"a": 5.414, "b": 5.851, "c": 9.384, "beta": 124.8}, "sites": [["Li", "2a", 0, 0, 0], ["Bi", "4e", 0.2338, 0.0633, 0.7413], ["Ru", "2d", 0.5, 0, 0.5], ["O", "4e", 0.154, 0.1714, 0.4613], ["O", "4e", 0.2666, 0.7192, 0.4404], ["O", "4e", 0.3648, 0.0423, 0.258]], "relaxed_in": "r²SCAN", "starting_structure": "a guess, made by putting other elements into another crystal's structure, and relaxing or resizing it with learned potentials"}, "ground_state": {"method": "r²SCAN", "program": "our DFT code", "energy_above_hull_meV_per_atom": 9, "magnetic_order": "antiferromagnetic"}, "notes_on_the_results": {"notes": ["The remaining notes are on the crystal's structure and ground state.", "Without a U, the gap in r²SCAN of a compound with moments on an open d shell can be several times too narrow."]}, "run_times": {"this_property": ["Our DFT code, r²SCAN single point with density of states (20 atoms, 120 k-points, 800-point k-mesh for the density of states, spin-polarised): 5.7 min on 16 vCPUs (Intel Xeon)."]}}